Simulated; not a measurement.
{"property": "ideal shear strength", "host": "InP", "host_structure": "zinc-blende", "load": "shear on (1 1 1) along [1 1 -2]", "guest": "O on 1 of 8 P sites", "cell": "In8P7O", "series": ["The ideal strength of zinc-blende InP in shear on (1 1 1) along [1 1 -2], with a guest on 1 of 8 P sites", "The ideal strength of zinc-blende InP in shear on (1 1 1) along [1 1 -2], by its share of O on P sites"], "definition": "The crystal's (1 1 1) planes, whose normal is z, are sheared evenly towards [1 1 -2], which is x, with its atoms and the other five stresses relaxed. The guests form an ordered, neutral superlattice, whether or not so much would dissolve. Its planes of guests can set the peak, so a random solution's strength may be quite different. The ideal strength is the first peak of the true stress against the engineering strain, along a path that keeps the cell's periodicity and the symmetry that the load leaves. It is an upper bound for a crystal with no defects, and real ones usually fail far below it.", "method": "r²SCAN, PBEsol and RPBE each relaxed the crystal and followed its own path, in VASP 6.6.1 (a patched build), in a cell of 16 atoms with 216 k-points and Gaussian smearing of 0.1 eV. All values are from plane waves to 600 eV and the PAW datasets In_d_GW, P_h and O_GW_new. Stresses were corrected for the basis's Pulay stress. An optimiser of ours relaxed whatever the load's symmetry leaves free, until what was left should change the stress by about 1% or 0.02 GPa, though a point, even the peak, can be some 6% high where the crystal is about to give way. The highest point was then nudged, within that symmetry, and relaxed again more tightly. A fall of under 2% or 0.1 GPa isn't counted as a peak. The peak is the highest calculated point, so its strain can be off by half a step, and its stress can be about 2% low. HSE06 is a single point at r²SCAN's peak, on 8 k-points. Its stress is the slope of its energy along that path, with r²SCAN's change to the finer mesh added, so it only estimates its own peak. The runs had no spin, and at the highest stress a start from parallel moments found no lower state. With no load, the cell was also relaxed from a shake, which found nothing over 0.015 eV lower. It was then relaxed with each unlike bond of the guest pulled open by 1 Å, and with two open, which found nothing over 0.01 eV lower. The pure host's path, on its own usual k-mesh, was tested near its highest stress, and further back if it was unstable there. The test took the phonons by finite displacements (Phonopy), at the 16 wavevectors of a supercell of 32 atoms with 48 k-points, and long waves in every direction from the elastic constants under that stress. It misses instabilities at other wavevectors, and any that has healed by that strain. Wavevectors are in the conventional cell's reciprocal vectors. Gaps are those on the k-mesh. There is no spin–orbit coupling, zero-point motion or temperature.", "known_errors": "Values of this sort haven't been checked against measurements. In a sample of cases, a finer k-mesh with less smearing moved most peaks by under 1%, but several metals' by up to 7%. Where a curve pauses, the mesh can also decide whether that pause counts as the first peak, and so change the value severalfold. Single points in a second code, our DFT code, on the same structures gave most peak stresses within 2%, and all over 1 GPa within 6%. Where PBEsol's peak was estimated in the same way as HSE06's, as a test, it missed that functional's own by 1% at the median, but by over 10% in a few cases. With free carriers the first slope is less certain than the peak. On the finer mesh with less smearing it rose by 6% with B in Si, though it didn't move with Si in AlN.", "peak_stress_GPa": {"r2SCAN": 3.75, "PBEsol": 3.24, "RPBE": 3.52, "HSE06": 4.22}, "agreement": "The methods span 0.98 GPa, or 27% of their mean size.", "strain_at_the_peak_percent": {"r2SCAN": 28.0, "PBEsol": 26.1, "RPBE": 27.1}, "how_the_path_ends": {"r2SCAN and PBEsol": "The stress passes through a smooth peak.", "RPBE": "The stress falls steeply or the crystal gives way between the peak and a strain of 27.6%."}, "earlier_instability": "Whether a distortion that the path forbids sets in earlier wasn't tested. In r²SCAN, in the pure host, no tested phonon or long wave is clearly unstable at a strain of 31.5%, where the stress is 96% of its highest.", "pure_host_peak_stress_on_the_same_k_points_GPa": {"r2SCAN": 4.76, "PBEsol": 3.98, "RPBE": 4.41}, "change_from_the_pure_host_percent": {"r2SCAN": -21.2, "PBEsol": -18.4, "RPBE": -20.3}, "agreement_on_the_change": "The methods agree on the sign. They span 2.8 percentage points, or 14% of their mean size.", "unstrained_crystal": {"space_group": "F-43m (216)", "conventional_cell_to_which_the_indices_refer_as_a_mean_over_the_supercell": {"r2SCAN": {"a_ang": 5.818}, "PBEsol": {"a_ang": 5.792}, "RPBE": {"a_ang": 5.937}}, "volume_that_the_guest_adds_good_to_about_1_r2SCAN_ang3": -18.1, "structure_r2SCAN": {"cell_ang": [[-2.375, 4.114, 6.719], [-2.375, -4.114, 6.719], [4.751, 0.0, 6.719]], "atoms_ang": ["In 0.000 0.000 0.182", "In 2.204 0.000 3.299", "P 2.387 0.000 5.870", "In -1.102 -1.909 3.299", "P -1.194 -2.068 5.870", "In 1.183 -2.049 6.722", "P 1.194 -2.068 9.246", "In -1.102 1.909 3.299", "P -1.194 2.068 5.870", "In 1.183 2.049 6.722", "P 1.194 2.068 9.246", "In -2.366 0.000 6.722", "P -2.387 0.000 9.246", "In 0.000 0.000 10.067", "P 0.000 0.000 12.597", "O 0.000 0.000 2.519"]}}, "path_r2SCAN": {"columns": ["strain_percent", "stress_GPa", "energy_meV_per_atom", "volume_change_percent", "strain_along_z_percent", "the_In–O_bond_that_stretches_most_ang", "gap_eV"], "rows": ["0.0 | 0.0 | 0.0 | 0.0 | 0.0 | 2.338 | 0.0", "1.4 | 0.33 | 0.4 | 0.0 | 0.0 | 2.346 | 0.0", "3.5 | 0.8 | 2.2 | 0.0 | 0.0 | 2.354 | 0.0", "7.0 | 1.49 | 8.5 | -0.1 | 0.0 | 2.357 | 0.0", "10.5 | 2.09 | 18.3 | -0.4 | 0.0 | 2.365 | 0.0", "14.0 | 2.6 | 31.3 | -0.7 | -0.1 | 2.378 | 0.0", "17.5 | 3.01 | 46.9 | -1.1 | -0.2 | 2.389 | 0.0", "21.0 | 3.34 | 64.6 | -1.6 | -0.4 | 2.393 | 0.0", "24.5 | 3.6 | 84.0 | -2.2 | -0.6 | 2.399 | 0.0", "28.0 | 3.75 | 104.7 | -3.0 | -0.9 | 2.4 | 0.0", "31.5 | 3.67 | 125.5 | -4.0 | -1.2 | 2.405 | 0.0", "35.0 | 2.84 | 143.5 | -6.2 | -1.6 | 2.356 | 0.0"]}, "path_PBEsol_strain_percent_and_stress_GPa": "0.0 0.0; 1.4 0.31; 3.5 0.75; 7.0 1.4; 10.5 1.95; 14.0 2.4; 17.5 2.77; 21.0 3.04; 24.5 3.22; 26.1 3.24; 28.0 3.21; 31.5 2.07", "path_RPBE_strain_percent_and_stress_GPa": "0.0 0.0; 1.4 0.3; 3.5 0.73; 7.0 1.38; 10.5 1.94; 14.0 2.42; 17.5 2.82; 21.0 3.14; 24.5 3.4; 26.2 3.5; 27.1 3.52", "at_the_highest_stress_r2SCAN": {"space_group": "Cm (8)", "stresses_xx_yy_zz_yz_xz_xy_GPa_tension_positive": [0.0, 0.0, 0.0, 0.0, 3.75, 0.0], "bonds_in_the_cell_with_their_lengths_unstrained_and_here_ang": ["1 In–O: 2.34 to 2.40", "4 In–P: 2.52 to 2.57", "2 In–P: 2.53 to 2.58", "1 In–O: 2.34 to 2.38", "6 In–P: 2.58 to 2.62", "2 In–P: 2.52 to 2.55", "4 In–P: 2.52 to 2.52", "2 In–P: 2.53 to 2.53", "6 In–P: 2.58 to 2.57", "2 In–P: 2.52 to 2.50", "2 In–O: 2.34 to 2.29"], "structure": {"cell_ang": [[-0.35, 4.289, 6.656], [-0.35, -4.289, 6.656], [6.345, 0.0, 6.656]], "atoms_ang": ["In 0.020 0.000 0.231", "In 2.943 0.000 3.294", "P 4.034 0.000 5.681", "In -0.163 -1.982 3.313", "P 0.583 -2.138 5.818", "In 3.021 -2.084 6.632", "P 3.713 -2.138 9.105", "In -0.163 1.982 3.313", "P 0.583 2.138 5.818", "In 3.021 2.084 6.632", "P 3.713 2.138 9.105", "In -0.377 0.000 6.743", "P 0.313 0.000 9.195", "In 2.730 0.000 10.005", "P 3.576 0.000 12.437", "O 0.671 0.000 2.522"]}}, "gaps_there_on_HSE06's_mesh_eV": {"HSE06": 0.0, "r2SCAN": 0.0}, "run_times": ["r²SCAN relaxation of the crystal, in VASP, 2 runs (2 atoms): 41 to 186 s each on 16 vCPUs (AMD EPYC, Intel Xeon).", "r²SCAN relaxations of the crystal with its guest, in VASP (16 atoms): 1,366 s on 32 vCPUs (AMD EPYC).", "r²SCAN relaxation of the crystal, in VASP, 2 runs (16 atoms): 7,731 to 11,138 s each on 32 vCPUs (AMD EPYC).", "r²SCAN relaxations along the path, in VASP, 7 runs (16 atoms): 1,018 to 3,252 s each on 32 vCPUs (AMD EPYC, Intel Xeon).", "r²SCAN relaxations along the path, in VASP, 7 runs (2 atoms): 278 to 1,731 s each on 16 vCPUs (AMD EPYC, Intel Xeon).", "r²SCAN phonons and stiffness of the unstrained crystal, in VASP (32 atoms): 2,566 s on 32 vCPUs (AMD EPYC).", "r²SCAN phonons and stiffness of the strained crystal, in VASP (32 atoms): 9,819 s on 32 vCPUs (Intel Xeon).", "r²SCAN single point at the peak, and a trial of moments, in VASP (16 atoms): 1,038 s on 32 vCPUs (AMD EPYC).", "HSE06 single point at the peak, in VASP (16 atoms): 2,219 s on 32 vCPUs (AMD EPYC).", "r²SCAN single point at the peak, in VASP (16 atoms): 108 s on 32 vCPUs (Intel Xeon).", "PBEsol relaxation of the crystal, in VASP (16 atoms): 215 s on 32 vCPUs (AMD EPYC).", "PBEsol relaxations along the path, in VASP, 4 runs (16 atoms): 972 to 2,714 s each on 32 vCPUs (AMD EPYC).", "PBEsol relaxation of the crystal, in VASP (2 atoms): 33 s on 16 vCPUs (AMD EPYC).", "PBEsol relaxations along the path, in VASP (2 atoms): 707 s on 16 vCPUs (AMD EPYC).", "RPBE relaxation of the crystal, in VASP (16 atoms): 301 s on 32 vCPUs (AMD EPYC).", "RPBE relaxations along the path, in VASP, 9 runs (16 atoms): 790 to 4,377 s each on 32 vCPUs (AMD EPYC, Intel Xeon).", "RPBE relaxation of the crystal, in VASP (2 atoms): 25 s on 16 vCPUs (Intel Xeon).", "RPBE relaxations along the path, in VASP (2 atoms): 771 s on 16 vCPUs (AMD EPYC)."]}